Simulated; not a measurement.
{"subject": "A substitution in water: the Ge–F bond of Ge(OH)₃–F, attacked in water by HF, with 3 further water molecules", "context": "The molecule can be a dissolved product of etching. The etchant is met in dilute HF. Clusters and etchants are crossed systematically, so this needn't be a workable etch, and one step's rate isn't a film's etch rate.", "cluster_smiles": "[OH][Ge:1]([OH])([OH])[F:2]", "etchant_smiles": "[FH:3]", "numbered_atoms": "1 is the centre, 2 leaves it, and 3 or an atom like it attacks. Protons on N, O, S and halogens are free to move, so the names are of the starting forms.", "total_charge": 0, "method": {"search": "A learned potential (OrbMol-v2), with a correction for the solvent that we fitted to DFT, searched at random for the complexes, intermediates and saddles, with protons passing directly or by way of the other molecules. It kept only paths on which the named etchant breaks the named bond, though a water may bind the centre too, and which leave the cluster's other bonds whole. So an attack by another of the molecules, on another bond or on a capping group may be faster. Most of that search ran on a quicker network that we taught to copy the potential, which then refined the lowest. All structures are closed shells, so no path by way of radicals, or of the solid's own electrons and holes, was searched.", "structures_and_vibrations": "B3LYP-D4 in PySCF, in a C-PCM continuum of water with SMD's radii (but at least 2 Å for metals), then converged the lowest candidates, followed each saddle downhill to both its ends by relaxations in short steps, and gave the vibrations, by differences of its forces. Its basis is def2-SVP on H to F, and def2-TZVP on heavier atoms without the main groups' f functions, with diffuse functions on N, chalcogens and halogens. Every structure, vibration and energy here is from DFT or beyond. ", "energies": "Final energies are single points by PySCF, in the def2-TZVPD basis with density fitting, in SMD's continuum of water at 25 °C, with SMD18's radii for Br and I and at least 2 Å for each metal. Elements past Kr have def2's scalar-relativistic core potentials, and there is no other relativity, no spin–orbit coupling and no counterpoise correction. The second continuum is C-PCM, with 1.2 times the van der Waals radii (1.32 Å for H, and at least 2.4 Å for metals) and no surface tensions. The values in a vacuum are on the same structures. There most ions with two or more negative charges don't bind their last electrons, which only the basis holds in. CCSD(T) is a composite estimate of its basis limit in a vacuum, with ωB97M-V's solvation energy added: Hartree–Fock in quadruple zeta, MP2's correlation extrapolated from triple and quadruple zeta (both by PySCF), and Psi4's DLPNO-CCSD(T) less its local MP2 in triple zeta, with its normal cut-offs, but for a tight one on pairs and looser ones on triples. The bases are jun-cc-pV(n+d)Z for H, B to F and Al to Cl, cc-pwCVnZ for the d block, and aug-cc-pwCVnZ less its highest diffuse shell for the heavier p block, with core potentials from Cu on. The d block's outer cores and the heavier p block's d shells are correlated, and other cores are frozen. On 14 small reactions of ours, the local approximation was 0.014 eV (0.6% of their mean size) from canonical CCSD(T) on average, and at most 0.04 eV (3%), and bound every complex a little too weakly.", "charges_and_bond_orders": "Charges, Wiberg's bond orders (both in intrinsic atomic orbitals) and frontier levels are ωB97M-V's in SMD. Atoms are numbered by their lines in that point's own structure, and angles are in degrees.", "free_energies": "A free energy adds to each method's energy the zero-point and thermal terms of a rigid rotor and harmonic oscillator, with Grimme's free-rotor entropy for soft modes, at 1 mol/L. Each state is the lowest arrangement that was found for it, with no symmetry number or entropy of conformers, so values are for one bond. Changes of conformer and of hydrogen bonds, the moves of protons away from an intermediate's centre or within the reactants' and products' complexes, and a metal's uptake of water are all taken to be fast.", "barriers_and_rates": "The barrier is the largest rise in free energy along the path, from the separate reactants, their complex, or any intermediate that is reached before that rise's top. B3LYP-D4, with estimated thermal terms, judges which minima off the path are so reached. But where such a minimum seemed deep enough to raise the barrier, and its way in lay within about 30 kJ/mol of that top, ωB97M-V at 25 °C settles it for all methods. Every method's barrier is along the path that is lowest by ωB97M-V, which needn't be its own lowest. Rates are Eyring's, with no tunnelling or recrossing. The continuum is that of pure water at 25 °C at every temperature, which is a rough stand-in for a hot or concentrated bath, and its own entropy is counted in the energy. Bringing molecules together costs a gas's entropy here, so a barrier from the separate reactants probably grows too fast with temperature, by roughly 15 kJ/mol in 100 K, and these rates give no reliable activation energy."}, "known_errors": "These calculations missed their check against measurements, in every method. On 31 measured rates of molecules in water, ωB97M-V's barriers are 13 kJ/mol (17%) off on average, which is over a hundredfold in rate. It orders 49 of 53 clearly different pairs of molecules' rates rightly, but its differences are about as far off as the measured ones are large. Against 19 etch rates of Si, Ge and their compounds, each taken as one site's barrier, it's 27 kJ/mol (30%) off, and orders only 16 of 21 clear pairs rightly, so it doesn't predict selectivities. Its 22 activation energies are 30 kJ/mol (51%) too low on average. No molecule tested an oxidation, fluoride's attack on Si, or any bond of Si or Ge but Si–O, and nothing tested HfO₂, ZrO₂, a low-k film or any III–V compound but AlN. In our own tests, three new searches in place of the one, with an earlier and less thorough way of following them up, moved 102 barriers by 4 kJ/mol (6%) on average, 13 of them by over 10, and by at most 26. Converging and vibrating the structures again in a triple-zeta basis on every atom moved 21 smaller cases' barriers by 1.2 kJ/mol (1.4%) on average, and by at most 4. The forces leave out the grid's response. Adding it, on a finer grid, moved 34 structures' free energies by 0.3 kJ/mol on average (0.4% of a typical barrier), and by at most 3.", "separate_reactants": {"about": "The zero of every level is the cluster alone at 1 mol/L, and the etchant together with its waters at 1 mol/L, each in the continuum.", "cluster": {"centre": "Ge2", "centre's_charge": 1.87, "centre's_neighbours": [{"atoms": "Ge2–F5", "group": "F, which leaves", "length_ang": 1.766, "bond_order": 0.61, "charge": -0.58, "hydrogen_bonds_accepted": 0}, {"atoms": "Ge2–O1", "group": "OH", "length_ang": 1.754, "bond_order": 0.82, "charge": -0.86, "hydrogen_bonds_accepted": 0, "angle_from_the_leaving_atom": 110}, {"atoms": "Ge2–O3", "group": "OH", "length_ang": 1.759, "bond_order": 0.81, "charge": -0.86, "hydrogen_bonds_accepted": 0, "angle_from_the_leaving_atom": 108}, {"atoms": "Ge2–O4", "group": "OH", "length_ang": 1.763, "bond_order": 0.8, "charge": -0.86, "hydrogen_bonds_accepted": 0, "angle_from_the_leaving_atom": 107}], "highest_filled_eV": -11.936, "lowest_empty_eV": 0.411}, "etchant_with_its_waters": {"molecules": "HF + 3 H₂O", "highest_filled_eV": -11.694}}, "mechanism": "associative: the centre takes a new group, and the bond breaks afterwards", "lowest_path_found": [{"point": "the reactants' complex", "molecules": "GeH₃O₃F + HF + 3 H₂O", "free_energy_at_25_C_kJ_per_mol": {"ωB97M-V": 18.2, "PBE0-D3(BJ)": 13.7, "r²SCAN-D4": 12.1, "LC-ωPBE-D3(BJ)": 18.8, "CCSD(T)": 19.6, "ωB97M-V in C-PCM": 19.5}, "energy_without_thermal_terms_by_ωB97M-V_kJ_per_mol": -39.0, "centre": "Ge2", "centre's_charge": 1.84, "centre's_neighbours": [{"atoms": "Ge2–F5", "group": "F, which leaves", "length_ang": 1.76, "bond_order": 0.62, "charge": -0.58, "hydrogen_bonds_accepted": 0}, {"atoms": "Ge2–O1", "group": "OH", "length_ang": 1.762, "bond_order": 0.8, "charge": -0.89, "hydrogen_bonds_accepted": 0, "angle_from_the_leaving_atom": 103}, {"atoms": "Ge2–O3", "group": "OH", "length_ang": 1.76, "bond_order": 0.81, "charge": -0.89, "hydrogen_bonds_accepted": 0, "angle_from_the_leaving_atom": 104}, {"atoms": "Ge2–O4", "group": "OH", "length_ang": 1.759, "bond_order": 0.81, "charge": -0.89, "hydrogen_bonds_accepted": 0, "angle_from_the_leaving_atom": 104}]}, {"point": "saddle 1", "what": "Between the two ends of its descents, Ge2–F6 forms and H16 moves from F6 to O8.", "unstable_mode_per_cm": "139i", "that_mode_mostly_changes": ["Ge2–F6", "O8–H16", "F6–H16"], "free_energy_at_25_C_kJ_per_mol": {"ωB97M-V": 25.3, "PBE0-D3(BJ)": 25.4, "r²SCAN-D4": 16.8, "LC-ωPBE-D3(BJ)": 29.2, "CCSD(T)": 36.1, "ωB97M-V in C-PCM": 25.4}, "energy_without_thermal_terms_by_ωB97M-V_kJ_per_mol": -34.7, "centre": "Ge2", "centre's_charge": 1.82, "centre's_neighbours": [{"atoms": "Ge2–F5", "group": "F, which leaves", "length_ang": 1.781, "bond_order": 0.58, "charge": -0.6, "hydrogen_bonds_accepted": 0}, {"atoms": "Ge2–O1", "group": "OH", "length_ang": 1.76, "bond_order": 0.81, "charge": -0.88, "hydrogen_bonds_accepted": 0, "angle_from_the_leaving_atom": 102}, {"atoms": "Ge2–O3", "group": "OH", "length_ang": 1.769, "bond_order": 0.79, "charge": -0.86, "hydrogen_bonds_accepted": 0, "angle_from_the_leaving_atom": 97}, {"atoms": "Ge2–O4", "group": "OH", "length_ang": 1.783, "bond_order": 0.74, "charge": -0.84, "hydrogen_bonds_accepted": 1, "angle_from_the_leaving_atom": 97}, {"atoms": "Ge2–F6", "group": "F", "length_ang": 2.409, "bond_order": 0.15, "charge": -0.59, "hydrogen_bonds_accepted": 1, "angle_from_the_leaving_atom": 172}], "other_changing_bonds": [{"atoms": "F6–H16", "length_ang": 1.139, "bond_order": 0.41}, {"atoms": "O8–H16", "length_ang": 1.21, "bond_order": 0.41}]}, {"point": "intermediate 1", "what": "an adduct", "molecules": "GeH₃O₃F₂⁻ + H₃O⁺ + 2 H₂O", "free_energy_at_25_C_kJ_per_mol": {"ωB97M-V": 1.8, "PBE0-D3(BJ)": 3.2, "r²SCAN-D4": -9.5, "LC-ωPBE-D3(BJ)": 6.3, "CCSD(T)": 18.1, "ωB97M-V in C-PCM": 4.9}, "energy_without_thermal_terms_by_ωB97M-V_kJ_per_mol": -71.6, "centre": "Ge2", "centre's_charge": 1.81, "centre's_neighbours": [{"atoms": "Ge2–F5", "group": "F, which leaves", "length_ang": 1.851, "bond_order": 0.47, "charge": -0.61, "hydrogen_bonds_accepted": 1}, {"atoms": "Ge2–O1", "group": "OH", "length_ang": 1.806, "bond_order": 0.7, "charge": -0.84, "hydrogen_bonds_accepted": 1, "angle_from_the_leaving_atom": 89}, {"atoms": "Ge2–O3", "group": "OH", "length_ang": 1.791, "bond_order": 0.75, "charge": -0.88, "hydrogen_bonds_accepted": 0, "angle_from_the_leaving_atom": 89}, {"atoms": "Ge2–O4", "group": "OH", "length_ang": 1.817, "bond_order": 0.67, "charge": -0.82, "hydrogen_bonds_accepted": 1, "angle_from_the_leaving_atom": 89}, {"atoms": "Ge2–F6", "group": "F", "length_ang": 1.859, "bond_order": 0.49, "charge": -0.65, "hydrogen_bonds_accepted": 0, "angle_from_the_leaving_atom": 179}]}, {"point": "saddle 2", "what": "Between the two ends of its descents, Ge2–F5 breaks and H19 moves from O9 to F5.", "unstable_mode_per_cm": "80i", "that_mode_mostly_changes": ["Ge2–F5", "O9–H19", "F5–H19"], "free_energy_at_25_C_kJ_per_mol": {"ωB97M-V": 25.7, "PBE0-D3(BJ)": 26.4, "r²SCAN-D4": 17.5, "LC-ωPBE-D3(BJ)": 29.5, "CCSD(T)": 34.8, "ωB97M-V in C-PCM": 24.3}, "energy_without_thermal_terms_by_ωB97M-V_kJ_per_mol": -32.3, "centre": "Ge2", "centre's_charge": 1.83, "centre's_neighbours": [{"atoms": "Ge2–F5", "group": "F, which leaves", "length_ang": 2.563, "bond_order": 0.11, "charge": -0.61, "hydrogen_bonds_accepted": 1}, {"atoms": "Ge2–O1", "group": "OH", "length_ang": 1.767, "bond_order": 0.78, "charge": -0.85, "hydrogen_bonds_accepted": 1, "angle_from_the_leaving_atom": 88}, {"atoms": "Ge2–O3", "group": "OH", "length_ang": 1.768, "bond_order": 0.79, "charge": -0.86, "hydrogen_bonds_accepted": 0, "angle_from_the_leaving_atom": 76}, {"atoms": "Ge2–O4", "group": "OH", "length_ang": 1.769, "bond_order": 0.79, "charge": -0.86, "hydrogen_bonds_accepted": 0, "angle_from_the_leaving_atom": 76}, {"atoms": "Ge2–F6", "group": "F", "length_ang": 1.77, "bond_order": 0.6, "charge": -0.59, "hydrogen_bonds_accepted": 0, "angle_from_the_leaving_atom": 169}], "other_changing_bonds": [{"atoms": "F5–H19", "length_ang": 1.143, "bond_order": 0.41}, {"atoms": "O9–H19", "length_ang": 1.207, "bond_order": 0.42}]}, {"point": "the products' complex", "molecules": "GeH₃O₃F + HF + 3 H₂O", "free_energy_at_25_C_kJ_per_mol": {"ωB97M-V": 18.4, "PBE0-D3(BJ)": 13.5, "r²SCAN-D4": 12.1, "LC-ωPBE-D3(BJ)": 18.9, "CCSD(T)": 19.6, "ωB97M-V in C-PCM": 19.6}, "energy_without_thermal_terms_by_ωB97M-V_kJ_per_mol": -38.6, "centre": "Ge2", "centre's_charge": 1.84, "centre's_neighbours": [{"atoms": "Ge2–F5", "group": "FH, which leaves", "length_ang": 3.696, "bond_order": 0, "charge": -0.58, "hydrogen_bonds_accepted": 1}, {"atoms": "Ge2–O1", "group": "OH", "length_ang": 1.762, "bond_order": 0.8, "charge": -0.89, "hydrogen_bonds_accepted": 0}, {"atoms": "Ge2–O3", "group": "OH", "length_ang": 1.761, "bond_order": 0.81, "charge": -0.89, "hydrogen_bonds_accepted": 0}, {"atoms": "Ge2–O4", "group": "OH", "length_ang": 1.759, "bond_order": 0.81, "charge": -0.89, "hydrogen_bonds_accepted": 0}, {"atoms": "Ge2–F6", "group": "F", "length_ang": 1.76, "bond_order": 0.62, "charge": -0.58, "hydrogen_bonds_accepted": 0}]}], "barrier": {"at_25_C_kJ_per_mol": {"ωB97M-V": 25.7, "PBE0-D3(BJ)": 26.4, "r²SCAN-D4": 27.0, "LC-ωPBE-D3(BJ)": 29.5, "CCSD(T)": 36.1, "ωB97M-V in C-PCM": 25.4}, "range_over_the_methods_kJ_per_mol": 10.7, "that_range_as_percent_of_ωB97M-V's_barrier": 42, "by_ωB97M-V_it_runs": "from the separate reactants to saddle 2", "its_parts_by_ωB97M-V_kJ_per_mol": {"energy_in_a_vacuum": -29.1, "the_continuum": -3.2, "zero_point_energy": 5.8, "thermal_enthalpy": -1.9, "minus_T_times_entropy": 54.0}, "the_same_rise_by_the_structures'_B3LYP-D4_kJ_per_mol": 21.8}, "rates": [{"celsius": 25, "barrier_by_ωB97M-V_kJ_per_mol": 25.7, "log10_of_the_rate_per_second_with_1_mol_per_L_of_etchant": {"ωB97M-V": 8.3, "PBE0-D3(BJ)": 8.2, "r²SCAN-D4": 8.1, "LC-ωPBE-D3(BJ)": 7.6, "CCSD(T)": 6.5, "ωB97M-V in C-PCM": 8.3}, "log10_of_the_dilute_rate_constant_from_the_separate_reactants_by_ωB97M-V_L_per_mol_s": 8.3}, {"celsius": 80, "barrier_by_ωB97M-V_kJ_per_mol": 36.2, "log10_of_the_rate_per_second_with_1_mol_per_L_of_etchant": {"ωB97M-V": 7.5, "PBE0-D3(BJ)": 7.4, "r²SCAN-D4": 8.7, "LC-ωPBE-D3(BJ)": 6.9, "CCSD(T)": 5.9, "ωB97M-V in C-PCM": 7.5}}], "another_path": {"mechanism": "associative: the centre takes a new group, and the bond breaks afterwards", "points": ["the reactants' complex", "saddle 1", "intermediate 1", {"point": "saddle 3", "what": "Between the two ends of its descents, H10 moves from O7 to O1.", "unstable_mode_per_cm": "558i", "that_mode_mostly_changes": ["O7–H10", "O1–H10"], "free_energy_at_25_C_kJ_per_mol": {"ωB97M-V": 2.7, "PBE0-D3(BJ)": 4.0, "r²SCAN-D4": -10.4, "LC-ωPBE-D3(BJ)": 5.5, "CCSD(T)": 20.3, "ωB97M-V in C-PCM": 2.5}, "energy_without_thermal_terms_by_ωB97M-V_kJ_per_mol": -56.4, "centre": "Ge2", "centre's_charge": 1.82, "centre's_neighbours": [{"atoms": "Ge2–F5", "group": "F, which leaves", "length_ang": 1.835, "bond_order": 0.51, "charge": -0.64, "hydrogen_bonds_accepted": 0}, {"atoms": "Ge2–O1", "group": "OH", "length_ang": 1.843, "bond_order": 0.61, "charge": -0.76, "hydrogen_bonds_accepted": 1, "angle_from_the_leaving_atom": 88}, {"atoms": "Ge2–O3", "group": "OH", "length_ang": 1.802, "bond_order": 0.71, "charge": -0.84, "hydrogen_bonds_accepted": 1, "angle_from_the_leaving_atom": 89}, {"atoms": "Ge2–O4", "group": "OH", "length_ang": 1.788, "bond_order": 0.76, "charge": -0.87, "hydrogen_bonds_accepted": 0, "angle_from_the_leaving_atom": 93}, {"atoms": "Ge2–F6", "group": "F", "length_ang": 1.853, "bond_order": 0.49, "charge": -0.63, "hydrogen_bonds_accepted": 1, "angle_from_the_leaving_atom": 178}], "other_changing_bonds": [{"atoms": "O1–H10", "length_ang": 1.209, "bond_order": 0.41}, {"atoms": "O7–H10", "length_ang": 1.207, "bond_order": 0.42}]}, {"point": "intermediate 2", "what": "an adduct", "molecules": "GeH₄O₃F₂ + 3 H₂O", "free_energy_at_25_C_kJ_per_mol": {"ωB97M-V": 0.8, "PBE0-D3(BJ)": 7.9, "r²SCAN-D4": -2.8, "LC-ωPBE-D3(BJ)": 8.3, "CCSD(T)": 12.9, "ωB97M-V in C-PCM": 1.6}, "energy_without_thermal_terms_by_ωB97M-V_kJ_per_mol": -66.7, "centre": "Ge2", "centre's_charge": 1.83, "centre's_neighbours": [{"atoms": "Ge2–F5", "group": "F, which leaves", "length_ang": 1.78, "bond_order": 0.59, "charge": -0.59, "hydrogen_bonds_accepted": 0}, {"atoms": "Ge2–O1", "group": "OH", "length_ang": 1.771, "bond_order": 0.79, "charge": -0.89, "hydrogen_bonds_accepted": 0, "angle_from_the_leaving_atom": 116}, {"atoms": "Ge2–O3", "group": "OH", "length_ang": 1.786, "bond_order": 0.75, "charge": -0.88, "hydrogen_bonds_accepted": 0, "angle_from_the_leaving_atom": 120}, {"atoms": "Ge2–O4", "group": "OH₂", "length_ang": 2.003, "bond_order": 0.41, "charge": -0.7, "hydrogen_bonds_accepted": 0, "angle_from_the_leaving_atom": 84}, {"atoms": "Ge2–F6", "group": "F", "length_ang": 1.823, "bond_order": 0.53, "charge": -0.63, "hydrogen_bonds_accepted": 0, "angle_from_the_leaving_atom": 90}]}, {"point": "saddle 4", "what": "Between the two ends of its descents, Ge2–F5 breaks, H10 moves from O1 to O7 and H14 moves from O7 to F5.", "unstable_mode_per_cm": "188i", "that_mode_mostly_changes": ["F5–H14", "O7–H14", "Ge2–F5"], "free_energy_at_25_C_kJ_per_mol": {"ωB97M-V": 38.2, "PBE0-D3(BJ)": 39.7, "r²SCAN-D4": 29.1, "LC-ωPBE-D3(BJ)": 42.8, "CCSD(T)": 50.3, "ωB97M-V in C-PCM": 35.3}, "energy_without_thermal_terms_by_ωB97M-V_kJ_per_mol": -21.2, "centre": "Ge2", "centre's_charge": 1.81, "centre's_neighbours": [{"atoms": "Ge2–F5", "group": "F, which leaves", "length_ang": 2.319, "bond_order": 0.18, "charge": -0.58, "hydrogen_bonds_accepted": 1}, {"atoms": "Ge2–O1", "group": "OH", "length_ang": 1.775, "bond_order": 0.77, "charge": -0.86, "hydrogen_bonds_accepted": 1, "angle_from_the_leaving_atom": 86}, {"atoms": "Ge2–O3", "group": "OH", "length_ang": 1.768, "bond_order": 0.8, "charge": -0.86, "hydrogen_bonds_accepted": 0, "angle_from_the_leaving_atom": 81}, {"atoms": "Ge2–O4", "group": "OH", "length_ang": 1.783, "bond_order": 0.74, "charge": -0.84, "hydrogen_bonds_accepted": 1, "angle_from_the_leaving_atom": 81}, {"atoms": "Ge2–F6", "group": "F", "length_ang": 1.784, "bond_order": 0.58, "charge": -0.6, "hydrogen_bonds_accepted": 0, "angle_from_the_leaving_atom": 173}], "other_changing_bonds": [{"atoms": "F5–H14", "length_ang": 1.163, "bond_order": 0.39}, {"atoms": "O7–H14", "length_ang": 1.189, "bond_order": 0.43}]}, "the products' complex"], "barrier_at_25_C_kJ_per_mol": {"ωB97M-V": 38.2, "PBE0-D3(BJ)": 39.7, "r²SCAN-D4": 38.6, "LC-ωPBE-D3(BJ)": 42.8, "CCSD(T)": 50.3, "ωB97M-V in C-PCM": 35.3}}, "other_saddles_or_held_points": {"about": "These are the structures' own B3LYP-D4 energies, with no thermal terms, above the reactants' complex. None is on the paths above.", "list": [{"between": ["the reactants' complex", "intermediate 2"], "is_a_saddle": true, "energy_kJ_per_mol": 25.8, "changing_bonds_ang": ["Ge–F 2.32", "F–H 1.18", "O–H 1.18"]}]}, "starts_in_the_search": 9800, "series": ["Ge(OH)₃ bound to a bridge or a halogen, in which what changes is the group that leaves", "Ge(OH)₃–F with each etchant"], "structures_ang": {"the separate cluster": ["O -1.781 -0.289 -0.417", "Ge -0.062 -0.138 -0.096", "O 0.201 -1.161 1.311", "O 0.400 1.558 0.034", "F 0.855 -0.821 -1.442", "H -2.091 0.292 -1.131", "H 1.116 -1.128 1.640", "H 1.362 1.688 0.101"], "the reactants' complex": ["O 2.407 -0.183 0.621", "Ge 1.453 -1.371 -0.266", "O 1.124 -0.948 -1.942", "O 0.054 -1.996 0.599", "F 2.541 -2.749 -0.394", "F 1.415 2.283 0.174", "O -1.336 0.228 -2.093", "O -1.049 -0.130 2.256", "O -0.883 1.666 0.197", "H 2.101 0.741 0.455", "H 0.227 -0.542 -2.051", "H -0.327 -1.340 1.237", "H 0.389 2.023 0.174", "H -1.505 0.768 -2.882", "H -2.076 -0.400 -2.050", "H -1.927 -0.351 2.607", "H -0.515 0.111 3.031", "H -1.090 1.152 -0.624", "H -1.002 1.037 0.951"], "saddle 1": ["O 0.856 -0.829 -1.357", "Ge -0.850 -0.458 -1.584", "O -1.846 -1.803 -2.155", "O -1.586 0.828 -0.593", "F -0.820 0.450 -3.117", "F -1.222 -1.650 0.476", "O 1.824 0.549 0.802", "O 0.364 -1.163 2.137", "O 0.250 2.688 0.414", "H 1.265 -0.338 -0.600", "H -1.995 -2.438 -1.434", "H -1.900 0.458 0.249", "H 0.547 3.308 -0.271", "H 1.001 -0.504 1.716", "H 2.759 0.732 0.982", "H -0.451 -1.444 1.288", "H 0.886 -1.953 2.360", "H -0.443 2.139 -0.018", "H 1.362 1.426 0.706"], "intermediate 1": ["O 0.707 1.446 -1.189", "Ge 0.366 1.485 0.584", "O 1.436 2.346 1.733", "O -1.043 0.506 1.182", "F 1.434 -0.014 0.782", "F -0.727 2.976 0.390", "O 0.867 -2.647 0.694", "O -1.334 -1.668 -0.188", "O -0.536 -0.679 -2.399", "H 0.321 2.231 -1.612", "H 1.118 3.255 1.858", "H -1.839 1.061 1.227", "H 1.218 -1.739 0.835", "H 0.828 -3.053 1.574", "H -0.528 -2.194 0.166", "H -1.049 -1.337 -1.127", "H -1.330 -0.822 0.383", "H -0.020 0.087 -2.039", "H 0.111 -1.240 -2.855"], "saddle 2": ["O -0.367 1.255 -0.393", "Ge 1.381 1.224 -0.644", "O 2.313 1.452 0.841", "O 1.975 0.158 -1.924", "F 1.414 -1.102 0.434", "F 1.696 2.793 -1.400", "O -1.731 -0.882 -1.450", "O -1.415 0.601 2.100", "O -0.791 -1.721 0.956", "H -0.844 0.520 -0.857", "H 2.300 0.620 1.347", "H 1.965 -0.759 -1.595", "H -1.008 1.021 1.307", "H -1.097 -0.950 1.520", "H -1.364 -1.298 -2.247", "H -0.846 0.852 2.843", "H -2.678 -0.767 -1.631", "H -1.255 -1.582 0.091", "H 0.354 -1.435 0.702"], "the products' complex": ["O 0.086 2.485 0.277", "Ge 1.146 1.518 -0.745", "O 2.365 0.590 0.123", "O 0.334 0.619 -2.021", "F -0.834 1.031 2.337", "F 2.087 2.732 -1.604", "O -2.117 -0.310 -1.267", "O 1.423 -1.922 0.677", "O -1.112 -1.023 1.175", "H -0.238 1.987 1.067", "H 2.064 -0.334 0.318", "H -0.573 0.314 -1.762", "H 1.507 -2.549 -0.060", "H -1.510 -0.810 0.294", "H -2.463 -1.025 -1.826", "H 1.835 -2.366 1.436", "H -2.825 0.354 -1.233", "H -0.215 -1.397 0.984", "H -0.960 0.106 1.832"], "saddle 3": ["O -0.187 1.042 0.595", "Ge 0.786 -0.438 1.101", "O 0.806 -1.822 -0.053", "O 1.637 -0.430 2.674", "F -0.751 -1.113 1.841", "F 2.301 0.291 0.321", "O -2.232 0.550 -0.592", "O 1.418 2.701 -0.737", "O -1.615 -1.851 -1.382", "H -1.232 0.821 0.029", "H 1.568 -1.751 -0.651", "H 1.050 -0.774 3.367", "H 0.342 1.713 0.070", "H -2.074 -0.393 -0.939", "H -2.989 0.506 0.016", "H 1.240 2.758 -1.690", "H 2.126 2.036 -0.651", "H -0.715 -1.925 -0.981", "H -1.479 -1.922 -2.340"], "intermediate 2": ["O 1.620 0.604 -0.720", "Ge 0.206 0.789 -1.770", "O -1.033 2.060 -1.566", "O -0.999 -0.321 -0.618", "F -0.048 -0.505 -2.966", "F 1.154 1.744 -3.000", "O 1.176 -0.621 1.734", "O -1.292 0.664 1.854", "O 0.124 -2.580 0.117", "H 1.442 0.153 0.139", "H -0.781 2.853 -2.066", "H -0.620 -1.235 -0.421", "H -1.186 0.089 0.274", "H 0.359 -0.152 2.014", "H 1.821 -0.503 2.448", "H -2.046 0.341 2.374", "H -1.324 1.632 1.929", "H 0.667 -2.093 0.778", "H 0.759 -2.918 -0.534"], "saddle 4": ["O 0.799 0.629 0.822", "Ge -0.079 -0.898 1.035", "O 0.639 -2.043 2.174", "O -1.124 -1.456 -0.298", "F 1.539 -1.820 -0.348", "F -1.425 -0.371 2.081", "O 2.883 0.062 -0.682", "O -2.649 0.728 -1.169", "O -0.963 2.485 0.086", "H 2.235 0.613 -0.159", "H 1.391 -2.503 1.763", "H -0.585 -1.832 -1.015", "H -0.625 3.106 -0.577", "H 2.274 -0.955 -0.601", "H 2.862 0.392 -1.598", "H -2.197 -0.105 -0.906", "H -3.528 0.677 -0.765", "H 0.174 1.369 0.552", "H -1.622 1.922 -0.395"]}, "run_times": ["search by a learned potential (OrbMol-v2) plus a model of solvation, 2 runs (11 to 19 atoms): 238 to 1,095 s each on 16 vCPUs (AMD EPYC).", "convergence of saddles, with the descents to their ends, by B3LYP-D4 in C-PCM water, in PySCF, 5 runs (19 atoms): 283 to 424 s each on 8 vCPUs (AMD EPYC, Intel Xeon).", "relaxation of the lowest candidates by B3LYP-D4 in C-PCM water, in PySCF, 4 runs (19 atoms): 212 to 272 s each on 8 vCPUs (AMD EPYC, Intel Xeon).", "vibrations by B3LYP-D4 in C-PCM water, in PySCF, 8 runs (19 atoms): 271 to 430 s each on 16 vCPUs (AMD EPYC, Intel Xeon).", "def2-TZVPD single points in PySCF, in four functionals in SMD water, and in ωB97M-V also in C-PCM and a vacuum, 12 runs (2 to 19 atoms): 11 to 677 s each on 4 vCPUs (AMD EPYC).", "search by a learned potential (OrbMol-v2) plus a model of solvation, 2 runs (2 to 8 atoms): 11 to 182 s each on 4 vCPUs (AMD EPYC).", "relaxation of the lowest candidates by B3LYP-D4 in C-PCM water, in PySCF, 3 runs (2 to 11 atoms): 12 to 117 s each on 4 vCPUs (AMD EPYC).", "vibrations by B3LYP-D4 in C-PCM water, in PySCF, 3 runs (2 to 11 atoms): 7 to 113 s each on 4 vCPUs (AMD EPYC)."]}